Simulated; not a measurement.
{"formula": "FrRb2Au3Sb2", "space_group": "R-3m", "property": "effective masses", "method": {"name": "r²SCAN+rVV10 without spin–orbit coupling or phonons, as the bare bands' conductivity masses, averaged over each edge's carriers at 300 K", "program": "The DFT code and BoltzTraP2 26.3.1", "known_error": "In our tests against HSE06 with spin–orbit coupling, r²SCAN's mean masses were 8% off for the electrons of 12 semiconductors and 13% off for the holes of nine, which were mostly too light."}, "notes": ["A carrier's mass is the harmonic mean over directions.", "The distance to the next band is the least at one k-point, among the states within 0.1 eV of the edge.", "Spin–orbit coupling on its heavy atoms can change the masses markedly.", "Coordinates of k are in the reciprocal axes of the conventional cell.", "The remaining notes are on the crystal's structure and ground state.", "Nearly all the compounds of Fr from which the hull is built are copies of like elements' compounds, so a missing competing phase is likelier than usual.", "The gap in r²SCAN+rVV10 is typically 20 to 30% too narrow, by our tests."], "structure": {"cell": {"a": 6.511, "c": 21.9}, "sites": [["Fr", "3a", 0, 0, 0], ["Rb", "6c", 0, 0, 0.4197], ["Au", "9d", 0.5, 0, 0.5], ["Sb", "6c", 0, 0, 0.2527]], "relaxed_in": "r²SCAN+rVV10", "starting_structure": "a guess, made by putting other elements into another crystal's structure, with its cell estimated from like compounds, by learned potentials and a fit to DFT's volumes"}, "values": {"electron_mass_mₑ": 0.3, "electron_masses_by_direction_mₑ": {"in the ab plane": 0.25, "along c": 0.5}, "electron_density_of_states_mass_mₑ": 0.31, "effective_density_of_conduction_states_at_300_K_per_cm3": 4.4e+18, "conduction_bottom_at": "zone-boundary point k = (0, 0, 1.5)", "distance_to_the_next_conduction_band_eV": 0.56, "hole_mass_mₑ": 0.5, "hole_masses_by_direction_mₑ": {"in the ab plane": 0.67, "along c": 0.34}, "hole_density_of_states_mass_mₑ": 2.1, "effective_density_of_valence_states_at_300_K_per_cm3": 7.9e+19, "valence_top_at": "zone-boundary point k = (0, 0.5, 1)", "distance_to_the_next_valence_band_eV": 0.21}, "ground_state": {"method": "r²SCAN+rVV10", "program": "dft", "energy_above_hull_meV_per_atom": 0, "magnetic_order": "none"}, "run_times": {"this_property": ["r²SCAN+rVV10 single point with band energies, 2 runs (8 atoms, 50 k-points): 30 s (bands at 1 k-point) and 50 s (bands at 28 k-points) on 4 vCPUs (Intel Xeon).", "r²SCAN+rVV10 single point with band energies, 5 runs (8 atoms, 50 k-points): from 12 s (bands at 138 k-points) to 40 s (bands at 320 k-points) on 16 vCPUs, summing to 1.9 min.", "BoltzTraP2, band interpolation and Boltzmann transport (8 atoms, 3 bands, 639 irreducible k-points): 13 s on 4 vCPUs (AMD EPYC).", "Together these used 37 vCPU-minutes."]}}